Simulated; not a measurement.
{"formula": "K3MnS3", "space_group": "P2_1/c", "property": "magnetic ground state among collinear orders", "method": {"name": "r²SCAN+rVV10", "program": "dft", "known_error": "On insulators without a U in our tests, it told rightly whether a magnet has a net moment or is an antiferromagnet in 124 of 135, missed measured ordered moments by 0.4 μB on average, and gave an order to 9 of 22 that really have none. Its competing phases and elements may have used any of our builds. Put on one zero, their energies agreed within 0.13 meV per atom in nine of ten, but about one magnetic run in fifty ended in another state."}, "notes": ["The moments are spins alone, and a site's is that within a sphere whose radius is about 0.4 of its atom's shortest bond.", "Without a U, the gap in r²SCAN+rVV10 of a compound with moments on an open d shell can be several times too narrow."], "caution": "Some of these results are doubtful; see the notes after them.", "values": {"magnetic_order": "antiferromagnetic", "kind_of_order_is_decided_in_this_method": true, "net_moment_μB_per_formula_unit": 0.0, "site_moments_μB": {"Mn": [3.35, -3.35]}, "list_of_orders": [{"order": "the ground state's order (spins opposed in all of the Mn–Mn pairs at 3.09 Å, all at 6.10 Å and none at 6.75 Å)", "energy_meV_per_magnetic_atom": -29}, {"order": "spins opposed in all of the Mn–Mn pairs at 3.09 Å, all at 6.10 Å and all at 6.75 Å", "energy_meV_per_magnetic_atom": -26}, {"order": "spins opposed in all of the Mn–Mn pairs at 3.09 Å, none at 6.10 Å and all at 6.75 Å", "energy_meV_per_magnetic_atom": -25}, {"order": "spins opposed in all of the Mn–Mn pairs at 3.09 Å, all at 6.10 Å and half at 6.75 Å", "energy_meV_per_magnetic_atom": -24}, {"order": "parallel spins", "energy_meV_per_magnetic_atom": 0}]}, "structure": {"cell": {"a": 7.508, "b": 12.634, "c": 10.101, "beta": 127.88}, "sites": [["K", "4e", 0.1002, 0.1345, 0.4739], ["K", "4e", 0.1319, 0.0801, 0.8864], ["K", "4e", 0.3808, 0.6851, 0.5713], ["Mn", "4e", 0.4383, 0.0563, 0.3458], ["S", "4e", 0.1507, 0.1727, 0.1886], ["S", "4e", 0.3869, 0.5444, 0.2712], ["S", "4e", 0.3905, 0.6171, 0.8846]], "relaxed_in": "r²SCAN+rVV10", "starting_structure": "a guess, made by putting other elements into another crystal's structure, and relaxing or resizing it with learned potentials"}, "ground_state": {"method": "r²SCAN+rVV10", "program": "dft", "energy_above_hull_meV_per_atom": 30}, "notes_on_the_results": {"notes": ["By their coarse meshes of k-points, the list's energies can be several meV off.", "Spins are opposed in all of the Mn–Mn pairs at 3.01 Å. The spins form alternating (101) layers, 1.9 Å apart.", "This is the lowest state found from 13 collinear starts. The list's distances and energies, per Mn, are from rougher runs with fewer k-points, on the structure relaxed from parallel spins. With the two compared states relaxed and with the full k-points, this state lies 98 meV per Mn below parallel spins. The list leaves out further states, from −23 up. In the list, the state at 0 is a metal.", "This order ends lower than in the list, after a relaxation that strains the crystal by up to 2.6% and shifts atoms by up to 0.12 Å."]}}